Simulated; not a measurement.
{"what": "One Ar atom of 50 eV hits amorphous SiO₂ with 1.4 free OH per nm², at 75° from the normal, as an ion from a plasma would", "aimed_at": "point 1 of an evenly scattered sequence, travelling at 198° from the x axis", "series": "Other records change one of the energy, the projectile, the angle, the aim and the surface.", "method": "Born–Oppenheimer dynamics on r²SCAN forces from plane-wave PAW DFT in VASP, at a cutoff of 400 eV, with the PAW files O_GW_new, Si_GW, H_GW and Ar_GW, the Γ point, Gaussian smearing of 0.08 eV and no dipole correction. Our script moved the atoms by velocity Verlet, with a varying time step. The slab was relaxed in r²SCAN, to forces of 0.12 eV/Å, and starts at rest, with no thermal or zero-point motion. The Ar arrives as a neutral atom with 50 eV far from the surface, and stands for an ion that has been neutralised on its way in. The atoms at the slab's back are on weak springs, with friction and a mass of at least 16 daltons, so that they take up the shock as a deep solid would. Atoms over 6.8 Å to the side of the first contact have a weaker friction, which takes up what would have spread sideways, unless the projectile has touched them or they're off their sites. Spin-polarised states are tried as atoms come loose. They're also tried every 70 steps while a bond is broken. If a trial's state is lower, and the atom or group that gains the moment is loose, that gets the difference back as motion, having been pulled back by too high a state. Otherwise the difference is lost. Whatever comes clear of the slab is taken out of the cell, and its energy is corrected for the rest of its way by calculating it and the slab apart. The run ends 60 fs after the last atom had 1 eV or was on its way out, or at a limit of time or steps. It goes on for up to 510 fs after the hardest collision while a halogen, or a projectile heavier than He, is driven in and most of the energy is potential, since it may then rebound. If a bond has changed, an atom other than H is over 2 Å from its place, or the slab has gained or lost an atom, it's then relaxed with its back held, which is a sudden quench.", "surface": "The slab was cut from a glass that the learned potential PET-MAD-S 1.6 quenched from the melt, and that r²SCAN+rVV10 relaxed to zero stress. Its lower part is held, and the cut bonds there are capped with H or OH. That potential chose which silanols to condense, and annealed the top, and r²SCAN+rVV10 then chose among several forms. This is one patch of 1.5 nm² of one glass, whose sites differ from each other and from other patches'. It has strained small rings, and hollows about 5 Å deep. Its two silanols are a vicinal pair, with no hydrogen bond. One top Si is strongly flattened, and may be unusually reactive. For this impact it was repeated sideways, to 2 times the area. The cell is Si₅₈O₁₁₆H₁₆, over 290 Å², and 10.0 Å thick. Here only 38 atoms count as its back, and the rest are free.", "known_errors": "This is one trajectory, and no yield or mean. The first collision changes smoothly with the aim and the energy, but what leaves and what damage stays can change wholly with a shift of a few tenths of an Å, as a real surface's vibrations would bring. The surface is undamaged, where one under a plasma is soon disordered. The electrons stay in their ground state, so an ion's neutralisation energy and any heating of the electrons are left out. Along the part of its path that lies no more than 1 Å outside the slab, Lindhard and Scharff's formula puts the projectile's loss to them at 4.4 eV (9% of its energy), which is only a rough guide for so slow an atom, and ignores the slab's gap, which should lessen it. The usual cells' sizes and frictions were tested with the learned potential NEP89 and a ZBL repulsion, on 780 impacts of Ar at 25 to 75 eV on 13 surfaces, against cells of about 800 to 1,500 atoms, which for the amorphous ones were wider but no deeper. The projectile's fate was the same in 97%, and the energy that it kept differed by a mean 0.4% of the impact's. Where either cell lost an atom off its top, both lost as many in about 70%. The counts of broken bonds differed by 28% of their mean. This sort of impact hasn't been checked against measurements.", "doubts": ["Some of these results are doubtful; see the notes after them."], "depths": "Depths count down from the host's top, which is the highest atom of its own elements in the slab at rest, outside any loose molecule, and are negative above that. Bonds are judged by distance.", "first_atoms_near_the_line_of_flight_in_r²SCAN": [{"atom": "O", "depth_Å": 0.69, "off_the_line_by_Å": 1.09, "bonded_to": "2 Si", "its_shortest_bond_Å": 1.65, "Bader_charge_e": -1.6}, {"atom": "Si", "depth_Å": 1.69, "off_the_line_by_Å": 0.87, "bonded_to": "4 O", "its_shortest_bond_Å": 1.65, "Bader_charge_e": 3.2}, {"atom": "O", "depth_Å": 1.6, "off_the_line_by_Å": 1.97, "bonded_to": "2 Si", "its_shortest_bond_Å": 1.65, "Bader_charge_e": -1.6}, {"atom": "O", "depth_Å": 1.65, "off_the_line_by_Å": 0.68, "bonded_to": "2 Si", "its_shortest_bond_Å": 1.66, "Bader_charge_e": -1.61}], "outcome_in_r²SCAN": "The Ar is reflected, and keeps 24.53 eV (49.1% of its energy). Nothing else leaves within 369 fs. Once relaxed, atoms of the slab that have moved by over 1 Å: 1 Si, 2 O and 1 H (the deepest began 1.7 Å beneath the host's top). The furthest move is 1.87 Å. Bonds between its remaining atoms that are broken: 1 Si–O. New ones: 2 Si–O (1.77 to 1.81 Å).", "the_trajectory_in_r²SCAN": {"fs": 369, "steps": 305, "the_projectile's_greatest_depth_Å": 0.42, "its_closest_approaches_Å": {"H": 2.67, "O": 1.61, "Si": 1.5}, "what_came_clear": [{"what": "Ar", "through": "the top", "clear_after_fs": 144, "kinetic_energy_far_away_eV": 24.53, "degrees_from_the_normal": 53, "turned_by_degrees": 57, "cost_of_the_rest_of_its_way_when_taken_out_eV": 0.02}], "greatest_kinetic_energy_of_one_of_the_slab's_atoms_eV": {"O": {"in_the_trajectory": 4.05, "from_a_head-on_collision_of_two_free_atoms": 40.84}, "Si": {"in_the_trajectory": 8.13, "from_a_head-on_collision_of_two_free_atoms": 48.48}, "H": {"in_the_trajectory": 0.27, "from_a_head-on_collision_of_two_free_atoms": 4.8}}, "where_the_energy_is_at_the_end_eV": {"the_motion_of_all_that_left": 24.53, "the_motion_of_all_that_stayed": 8.59, "potential_energy": 10.19, "taken_up_by_friction": 7.81, "lost_by_the_total's_error": -1.13}, "some_steps": {"columns": ["fs", "the projectile's depth, Å", "its kinetic energy, eV", "its nearest atom, Å", "the slab's kinetic energy, eV", "the potential energy, eV"], "rows": [[0.8, -3.36, 50.01, "O 3.39", 0.0, -0.01], [5.0, -3.2, 50.0, "H 3.22", 0.0, -0.01], [9.2, -3.03, 50.02, "H 3.10", 0.0, -0.02], [13.4, -2.86, 50.03, "H 3.12", 0.01, -0.03], [17.6, -2.69, 50.04, "H 3.26", 0.01, -0.04], [21.7, -2.53, 50.04, "O 3.42", 0.01, -0.04], [25.9, -2.36, 50.0, "O 3.07", 0.01, -0.01], [30.1, -2.19, 49.92, "O 2.83", 0.01, 0.06], [55.2, -1.23, 50.0, "O 3.30", 0.03, -0.03], [80.3, -0.27, 50.06, "H 2.68", 0.03, -0.06], [102.3, 0.42, 23.71, "Si 1.50", 7.45, 18.95], [139.0, -1.64, 24.55, "O 3.63", 10.77, 14.82], [179.8, null, null, null, 8.51, 16.66], [341.8, null, null, null, 9.93, 9.73]]}}, "the_hardest_collision": {"about": "The step with the greatest force on the projectile, before anything had left. Its potential energy counts from the slab at rest and the projectile far away, and is a single point in each method on r²SCAN's structures.", "fs": 102.3, "depth_Å": 0.42, "nearest_atom": "Si", "distance_Å": 1.5, "r²SCAN_force_eV_per_Å": 50.1, "the_projectile's_kinetic_energy_eV": 23.71, "potential_energy_eV": {"r²SCAN": 19.0, "r²SCAN+rVV10": 18.86, "PBEsol": 18.41, "RPBE": 19.88}, "the_methods'_spread": "1.47 eV, which is 3% of the impact's energy"}, "afterwards": {"about": "The slab was relaxed in r²SCAN to forces of 0.06 eV/Å, which can leave a few tenths of an eV of strain. The lasting energy is that of this slab, and of each atom or group that was taken out, relaxed and at rest, over the untouched slab's and the free projectile's. The other methods' are single points on r²SCAN's structures. Each atom's places are those of its periodic image that began nearest the first contact, which needn't be the one that was pushed.", "lasting_energy_eV (negative is downhill)": {"r²SCAN": 2.28, "r²SCAN+rVV10": 2.23, "PBEsol": 2.14, "RPBE": 2.33}, "methods_on_its_sign": "they agree", "starting_places_with_no_like_atom_within_1_Å": "1 Si, 2 O and 1 H", "the_furthest_moves_of_over_1_Å": ["O from -10.72 -2.35 -0.69 to -10.20 -1.40 -2.22", "H from -12.24 3.49 -0.50 to -13.07 2.35 -0.19", "Si from -10.24 -3.58 -1.69 to -10.07 -4.76 -2.34", "O from -9.10 -4.78 -1.60 to -8.89 -5.85 -2.06"]}, "starting_structure": {"about": "36 atoms at and beneath the first contact, relaxed in r²SCAN. All places are in Cartesian Å, with x and y from the aim, and z from the host's top. The line of flight crosses x = y = 0 at z = 2.08.", "cell": [[11.864, 12.041, 0.0], [-12.232, 12.041, 0.0], [0.0, 0.0, 24.0]], "r²SCAN_gap_on_these_k-points_eV": 5.86, "atoms": ["H -7.87 0.26 0.15", "O -7.41 1.09 0.00", "O -10.72 -2.35 -0.69", "O -9.74 2.00 -0.81", "Si -8.12 2.18 -0.97", "O -4.80 -6.66 -1.00", "O -2.42 -5.01 -1.08", "Si -12.01 -1.46 -1.21", "O -9.10 -4.78 -1.60", "O -11.70 -4.40 -1.65", "Si -10.24 -3.58 -1.69", "Si -3.69 -5.77 -1.87", "O -7.10 -6.53 -2.20", "O -7.80 1.94 -2.58", "O -4.50 -4.56 -2.62", "O -9.39 -2.59 -2.70", "Si -8.06 -5.36 -2.77", "O -12.25 -1.15 -2.79", "Si -6.34 2.09 -3.28", "O -7.03 -4.25 -3.37", "O -5.73 0.55 -3.39", "O -5.45 -2.17 -3.60", "Si -5.49 -3.81 -3.69", "O -8.97 -5.97 -3.97", "Si -9.10 -1.91 -4.14", "O -7.76 -1.02 -4.16", "O -11.48 -3.23 -4.20", "Si -6.14 -0.81 -4.22", "Si -11.82 -1.64 -4.25", "O -10.38 -0.95 -4.55", "O -5.04 -4.29 -5.18", "O -9.08 -3.14 -5.19", "O -5.69 -0.58 -5.77", "Si -4.21 -4.06 -6.56", "Si -9.33 -3.04 -6.78", "O -7.83 -3.33 -7.25"]}, "notes_on_the_results": {"doubts": ["The total energy rose by up to 1.13 eV (2% of the impact's energy)."]}, "run_times": ["r²SCAN relaxation in VASP, 2 runs (190 atoms): 3,736 to 6,048 s each on 32 vCPUs (Intel Xeon).", "single points of a free atom or molecule in VASP, in several spin states (r²SCAN) (1 atoms): 32 s on 16 vCPUs (AMD EPYC).", "a leg of a r²SCAN trajectory in VASP, 6 runs (191 atoms): 5,844 to 8,318 s each on 32 vCPUs (AMD EPYC, Intel Xeon).", "single points in VASP (r²SCAN, r²SCAN+rVV10, PBEsol, RPBE), 3 runs (190 to 191 atoms): 473 to 674 s each on 32 vCPUs (AMD EPYC, Intel Xeon).", "single points of a free atom or molecule in VASP, in several spin states (r²SCAN, r²SCAN+rVV10, PBEsol, RPBE) (1 atoms): 54 s on 16 vCPUs (AMD EPYC).", "r²SCAN relaxation in VASP, after an impact (190 atoms): 4,062 s on 32 vCPUs (Intel Xeon).", "r²SCAN single point in VASP, with Bader's charges by critic2 (190 atoms): 335 s on 32 vCPUs (AMD EPYC)."]}